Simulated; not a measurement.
{"property": "local vibrational modes of a defect", "host": "wurtzite GaN", "formula": "GaN", "defect": "Si on a site of Ga paired with Zn on a site of Ga", "symbol": "Si_Ga–Zn_Ga", "charge": "0", "space_group_of_the_host": "P6_3mc", "series": ["Local modes of Si on a site of Ga paired with another defect, in wurtzite GaN", "Local modes of Si_Ga–Zn_Ga in wurtzite GaN, by charge", "Local modes of Si_Ga–Zn_Ga(0) across hosts"], "method": "Every value is calculated by DFT, and not measured, in the plane-wave PAW program VASP 6.6.1, and is in the meta-GGA r²SCAN unless it's under another method's name. The cell has 72 sites, on the lattice of r²SCAN in our DFT code, with one mean-value k-point, a cutoff of 500 eV and the PAW files Ga_d_GW, N_GW_new, Si and Zn_GW. Each run began with a rough one in PBEsol. The form and spin that it starts from were the lowest at this charge in HSE06, in a search of many sites, shapes and spins in our DFT code, on an earlier build, in which this charge is stable for some Fermi levels. That leaves out states whose carrier spreads into the host's bands. Such a search misses a lower form in about 4% of cases. r²SCAN relaxed that start, and moved the light atom (Si#1) by ±0.02 Å along three axes. The other force constants began as the perfect supercell's in r²SCAN, with guessed springs for new bonds. Those that a local mode needs were then calculated, by further moves along it, until at least 95% of it lay along calculated moves. That analysis is by our own code. To compare methods, the screened hybrid HSE06 and the GGAs PBEsol and RPBE were each set to relax the defect in that cell, and to move it there along the highest of those modes, up to three (only the highest of a degenerate set), allowing for a small change in their shape. All keep that one lattice. Each method's own would change its values. There is no dispersion term, spin–orbit coupling, temperature or zero-point expansion of the lattice.", "lab_check": "For modes of heavier atoms, r²SCAN passed a check against 45 measured lines in semiconductors, with none in an oxide. It found no mode for one. Its harmonic values of the rest were 2.0% off on average and 9% at worst, and its changes between defects in one host were 8% off, with the right sign in 269 of the 270 that were over 3%. HSE06 was about 2% off, and PBEsol and RPBE 3 to 4% too low. Over both H and heavier atoms, 45 isotope shifts were 4.6% off. Most of the measured lines were read in abstracts, reviews and tables, and no mode in a gap of the host's bands was among them.", "known_error": "In 95 defects in oxides, nitrides and other crystals with wide gaps, a cell of about twice this size changed local modes by 0.5% on average and 2.6% at most, but for one that relaxed otherwise. A 2×2×2 k-mesh changed those of about 120 defects by 0.2% on average and 3% at most. Harder PAW files at 950 eV changed 115 defects' modes by 0.5% on average and 7% at most. Moving every atom changed three defects' by at most 0.2%. A mode near a band's edge can count as local in one cell and not in another, and one can be missed if it's weakly localised, above all in a gap, or if it lies mostly on a displaced neighbour. Under 1,000 cm⁻¹ HSE06's values, which come from its forces, are now and then rough. ", "definitions": "A local mode here lies outside the perfect crystal's phonon bands (over 1% above their top, or in a gap and 2.5% clear of them), and has at least 30% of its kinetic energy on the light atoms and their neighbours. The defect's other atoms may have modes of their own, which are given apart, and only where they were calculated and lie over 2% above the bands. The point group is that of the atoms within about 3 Å of the defect, to 0.05 Å. Modes that it makes degenerate are given as one, at their mean, since the cell's shape and its k-points can split them, and can lower the point group too. Wavenumbers are harmonic unless they're called anharmonic, and are for each element's commonest isotope. Whether a mode shows in infrared absorption or Raman scattering isn't calculated. A light atom's force constants and own wavenumbers are with every other atom held, along its three principal axes, and aren't lines of a spectrum. Its quartiles are those of the wavenumbers among which its kinetic energy along that axis is shared once all atoms move. Inside the host's bands these are rough, since they rest mostly on the perfect crystal's force constants, and are no sharp lines. A small v is a vacancy.", "structure_in_r²SCAN": {"shape": "One Si lies on a 4-fold site of Ga, with 4 N at 1.74 to 1.79 Å. One Zn lies on a 4-fold site of Ga, with 4 N at 2.01 to 2.09 Å. Those two atoms are 3.18 Å apart.", "point_group": "C1", "atoms_Å": {"Si#1": "0.000 0.000 0.000", "N#2": "-0.051 1.636 -0.602", "N#3": "1.460 -0.847 -0.579", "N#4": "-1.448 -0.873 -0.576", "N#5": "0.009 -0.008 1.793", "Zn#6": "1.612 2.743 0.019", "Ga#7": "-1.571 2.719 0.013", "Ga#8": "-1.552 -2.777 0.019"}, "largest_force_left_eV/Å": 0.003}, "electrons_in_r²SCAN": {"net_spin_μB": 0, "least_gap_within_one_spin_at_the_k_point_eV": 3.45, "energies_of_other_net_spins_above_it_unrelaxed_eV": {"2 μB": 3.45}}, "top_of_the_host's_phonon_bands_in_r²SCAN": "742 cm⁻¹, from the force constants of a perfect cell of 156 sites. Those lack the long-range field of the longest longitudinal optical waves, which may lie higher, or in a gap. Without that field a gap among the optical bands can also close, and a mode in it then isn't listed.", "local_modes": [{"r²SCAN_wavenumber_cm⁻¹": 829, "degeneracy": 1, "lies": "12% above the host's phonon bands", "motion": "It mainly stretches N#2–Si#1.", "shares_of_its_kinetic_energy": {"N#2": 0.67, "Si#1": 0.24}, "moves_for_a_longest_of_1": {"Si#1": "0.03 -0.40 0.14", "N#2": "-0.12 0.92 -0.38"}, "changes_of_bonds_with_those_moves": {"Si#1–N#2": 1.42, "Si#1–N#3": -0.18, "Si#1–N#5": -0.12}, "direction_of_Si#1's_move": "70° from the c axis", "isotopes_in_r²SCAN": [{"change": "³⁰Si in place of ²⁸Si at Si#1", "wavenumber_cm⁻¹": 822, "shift_cm⁻¹": -6.4}, {"change": "¹⁵N in place of ¹⁴N at N#2", "wavenumber_cm⁻¹": 810, "shift_cm⁻¹": -18.1}], "by_method_cm⁻¹": {"r²SCAN": 829, "HSE06": 837, "PBEsol": 809, "RPBE": 827}, "methods'_range_as_%_of_their_mean": 3.4}, {"r²SCAN_wavenumber_cm⁻¹": 769, "degeneracy": 1, "lies": "4% above the host's phonon bands, but so near them that the longest longitudinal optical waves, which the cell lacks, may reach it", "motion": "It mainly stretches N#4–Si#1.", "shares_of_its_kinetic_energy": {"N#4": 0.47, "Si#1": 0.21, "N#3": 0.05}, "moves_for_a_longest_of_1": {"Si#1": "0.45 0.14 0.04", "N#2": "-0.06 0.04 0.00", "N#3": "-0.30 0.09 0.10", "N#4": "-0.80 -0.53 -0.28", "N#5": "-0.10 -0.04 0.11"}, "changes_of_bonds_with_those_moves": {"Si#1–N#3": -0.61, "Si#1–N#4": 1.44}, "direction_of_Si#1's_move": "86° from the c axis", "isotopes_in_r²SCAN": [{"change": "³⁰Si in place of ²⁸Si at Si#1", "wavenumber_cm⁻¹": 763, "shift_cm⁻¹": -5.7}, {"change": "¹⁵N in place of ¹⁴N at N#4", "wavenumber_cm⁻¹": 755, "shift_cm⁻¹": -13.9}], "by_method_cm⁻¹": {"r²SCAN": 769, "HSE06": 776, "PBEsol": 751, "RPBE": 767}, "methods'_range_as_%_of_their_mean": 3.4}, {"r²SCAN_wavenumber_cm⁻¹": 769, "degeneracy": 1, "lies": "4% above the host's phonon bands, but so near them that the longest longitudinal optical waves, which the cell lacks, may reach it", "motion": "It mainly stretches N#3–Si#1.", "shares_of_its_kinetic_energy": {"N#3": 0.55, "Si#1": 0.12, "N#4": 0.11, "N#5": 0.03, "N#2": 0.02}, "moves_for_a_longest_of_1": {"Si#1": "-0.19 0.23 0.13", "N#2": "0.00 0.17 -0.11", "N#3": "0.79 -0.52 -0.34", "N#4": "-0.32 -0.27 -0.15", "N#5": "0.03 -0.06 0.23"}, "changes_of_bonds_with_those_moves": {"Si#1–N#3": 1.31, "Si#1–N#4": 0.44}, "isotopes_in_r²SCAN": [{"change": "³⁰Si in place of ²⁸Si at Si#1", "wavenumber_cm⁻¹": 767, "shift_cm⁻¹": -2.2}, {"change": "¹⁵N in place of ¹⁴N at N#3", "wavenumber_cm⁻¹": 755, "shift_cm⁻¹": -14.4}], "by_method_cm⁻¹": {"r²SCAN": 769, "HSE06": 775, "PBEsol": 747, "RPBE": 764}, "methods'_range_as_%_of_their_mean": 3.7}, {"r²SCAN_wavenumber_cm⁻¹": 758, "degeneracy": 1, "lies": "2% above the host's phonon bands, but so near them that the longest longitudinal optical waves, which the cell lacks, may reach it", "motion": "It mainly stretches N#5–Si#1.", "shares_of_its_kinetic_energy": {"N#5": 0.5, "Si#1": 0.17}, "moves_for_a_longest_of_1": {"Si#1": "-0.01 -0.04 -0.41", "N#2": "-0.03 0.12 0.04", "N#3": "0.03 -0.02 0.08", "N#4": "-0.01 0.01 0.08", "N#5": "0.01 -0.01 1.00"}, "changes_of_bonds_with_those_moves": {"Si#1–N#3": -0.14, "Si#1–N#4": -0.18, "Si#1–N#5": 1.41}, "isotopes_in_r²SCAN": [{"change": "³⁰Si in place of ²⁸Si at Si#1", "wavenumber_cm⁻¹": 753, "shift_cm⁻¹": -4.4}, {"change": "¹⁵N in place of ¹⁴N at N#5", "no_value": "It then mixes with other modes, or no longer counts as local."}]}, {"r²SCAN_wavenumber_cm⁻¹": 491, "degeneracy": 1, "lies": "in the gap between the host's phonon bands, from 342 to 538 cm⁻¹", "motion": "It's mostly a motion of other atoms, with under a tenth of its kinetic energy on Si#1.", "shares_of_its_kinetic_energy": {"N#2": 0.55, "N#4": 0.1, "N#5": 0.08, "N#3": 0.08, "Si#1": 0.04}, "moves_for_a_longest_of_1": {"Si#1": "-0.11 -0.14 -0.03", "N#2": "0.85 0.21 0.48", "N#3": "-0.21 -0.31 -0.04", "N#4": "-0.23 0.28 -0.23", "N#5": "-0.19 -0.34 -0.01", "Zn#6": "-0.05 -0.01 -0.03", "Ga#7": "-0.08 0.02 0.00"}, "changes_of_bonds_with_those_moves": {"Si#1–N#2": 0.12}, "isotopes_in_r²SCAN": [{"change": "³⁰Si in place of ²⁸Si at Si#1", "wavenumber_cm⁻¹": 491, "shift_cm⁻¹": -0.6}, {"change": "¹⁵N in place of ¹⁴N at N#2", "wavenumber_cm⁻¹": 482, "shift_cm⁻¹": -9.4}]}, {"r²SCAN_wavenumber_cm⁻¹": 404, "degeneracy": 1, "lies": "in the gap between the host's phonon bands, from 342 to 538 cm⁻¹", "shares_of_its_kinetic_energy": {"Si#1": 0.42, "N#3": 0.1, "N#2": 0.08, "N#4": 0.07, "Ga#7": 0.06, "N#5": 0.05}, "moves_for_a_longest_of_1": {"Si#1": "-0.71 0.66 -0.25", "N#2": "-0.16 0.55 -0.17", "N#3": "-0.58 0.39 -0.05", "N#4": "-0.44 0.30 -0.15", "N#5": "-0.33 0.30 -0.19", "Zn#6": "-0.04 -0.04 -0.01", "Ga#7": "0.15 -0.19 -0.03", "Ga#8": "-0.01 -0.06 0.02"}, "changes_of_bonds_with_those_moves": {"Si#1–N#2": -0.14, "Si#1–N#3": 0.17}, "direction_of_Si#1's_move": "76° from the c axis", "isotopes_in_r²SCAN": [{"change": "³⁰Si in place of ²⁸Si at Si#1", "wavenumber_cm⁻¹": 398, "shift_cm⁻¹": -5.9}]}, {"r²SCAN_wavenumber_cm⁻¹": 397, "degeneracy": 1, "lies": "in the gap between the host's phonon bands, from 342 to 538 cm⁻¹", "shares_of_its_kinetic_energy": {"Si#1": 0.43, "N#5": 0.12, "N#3": 0.07, "N#4": 0.05, "N#2": 0.04}, "moves_for_a_longest_of_1": {"Si#1": "0.31 -0.04 -0.95", "N#2": "0.15 0.13 -0.37", "N#3": "0.30 -0.10 -0.50", "N#4": "0.12 -0.02 -0.46", "N#5": "0.12 -0.07 -0.74"}, "changes_of_bonds_with_those_moves": {"Si#1–N#3": -0.13, "Si#1–N#5": 0.21}, "direction_of_Si#1's_move": "18° from the c axis", "isotopes_in_r²SCAN": [{"change": "³⁰Si in place of ²⁸Si at Si#1", "wavenumber_cm⁻¹": 391, "shift_cm⁻¹": -5.9}]}, {"r²SCAN_wavenumber_cm⁻¹": 380, "degeneracy": 1, "lies": "in the gap between the host's phonon bands, from 342 to 538 cm⁻¹", "shares_of_its_kinetic_energy": {"Si#1": 0.37, "N#2": 0.16, "N#4": 0.1, "Ga#8": 0.08, "N#3": 0.04, "N#5": 0.03, "Zn#6": 0.03}, "moves_for_a_longest_of_1": {"Si#1": "0.65 0.74 0.19", "N#2": "0.62 0.68 0.15", "N#3": "0.33 0.29 0.08", "N#4": "0.52 0.50 0.17", "N#5": "0.23 0.29 0.16", "Zn#6": "-0.11 -0.14 -0.02", "Ga#7": "0.00 -0.10 0.00", "Ga#8": "-0.09 -0.29 0.03"}, "changes_of_bonds_with_those_moves": {"Si#1–N#4": 0.23}, "direction_of_Si#1's_move": "79° from the c axis", "isotopes_in_r²SCAN": [{"change": "³⁰Si in place of ²⁸Si at Si#1", "wavenumber_cm⁻¹": 375, "shift_cm⁻¹": -4.9}]}], "light_atoms_in_r²SCAN": [{"atom": "Si#1", "neighbours_Å": {"N#2": 1.744, "N#3": 1.784, "N#4": 1.787, "N#5": 1.793}, "principal_axes": [{"axis": "0.15 -0.94 0.30", "force_constant_eV/Å²": 33.1, "own_wavenumber_cm⁻¹": 567, "quartiles_cm⁻¹": [380, 400, 770]}, {"axis": "0.94 0.04 -0.33", "force_constant_eV/Å²": 28.9, "own_wavenumber_cm⁻¹": 530, "quartiles_cm⁻¹": [380, 400, 670]}, {"axis": "0.30 0.33 0.89", "force_constant_eV/Å²": 27.9, "own_wavenumber_cm⁻¹": 521, "quartiles_cm⁻¹": [380, 400, 660]}]}], "bonds_by_method_Å": {"mean from Si#1 to N#2, N#3, N#4 and N#5": {"r²SCAN": 1.777, "HSE06": 1.778, "PBEsol": 1.786, "RPBE": 1.778}}, "host_crystal": {"primitive_cell_Å": ["3.1839 0.0000 0.0000", "-1.5920 2.7574 0.0000", "0.0000 0.0000 5.1846"], "supercell_matrices": {"72 sites": [[-2, 1, 1], [2, -1, 1], [3, 3, 1]]}}, "run_times": ["r²SCAN relaxation, force constants and local modes, in VASP, in the small cell (72 atoms): 4,742 s on 16 vCPUs (AMD EPYC).", "HSE06 relaxation and displacements, in VASP, in the small cell (72 atoms): 2,223 s on 32 vCPUs (AMD EPYC).", "PBEsol relaxation and displacements, in VASP, in the small cell (72 atoms): 702 s on 16 vCPUs (AMD EPYC).", "RPBE relaxation and displacements, in VASP, in the small cell (72 atoms): 599 s on 16 vCPUs (AMD EPYC).", "r²SCAN single point at another spin, in VASP, in the small cell (72 atoms): 159 s on 16 vCPUs (Intel Xeon)."]}